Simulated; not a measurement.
{"series": "Single impacts of Ar on Si(100)-(2×1), with one F on each dimer atom, along the normal, aimed at point 1 of an evenly scattered sequence", "what_changes": "the impact's energy", "about": "These values are gathered from the members' own records, and the series may have further members that aren't given here. A pair of members is compared in the methods that have both. The methods disagree on it if two put it in opposite orders, each by more than any stated margin, and it's otherwise too close to tell if one is within that margin. Signs are counted likewise. A percentage is null where the mean size is within the margin. Agreement between methods doesn't show that they're right.", "quantities": [{"quantity": "the share of its energy that the projectile takes away, in %", "methods_and_checks": ["Each value is from one trajectory of a neutral atom into a slab at rest, by Born–Oppenheimer dynamics in VASP in the functional that is named. It hasn't been checked against measurements. The periodic cells are small, which can change what leaves and the damage. Such cells were tested against much larger ones with Ar, on a learned potential. Where either cell lost an atom off its top, both lost as many in about 70%. The counts of broken bonds differed by 28% of their mean. Bonds are judged by distance."], "members": [{"member": "15 eV", "note": "In r²SCAN: The Ar is reflected, and keeps 3.07 eV (20.5% of its energy). Nothing else leaves within 341 fs. No bond is left broken or new.", "r²SCAN": 20.5}, {"member": "25 eV", "note": "In r²SCAN: The Ar hasn't left by the end, when it's 3.6 Å beneath the host's top, with 0.3 eV of kinetic energy. Once relaxed it lies 3.4 Å beneath the host's top, 2.86 Å from the nearest Si. Nothing leaves within 549 fs. Once relaxed, atoms of the slab that have moved by over 1 Å: 3 Si (the deepest began 3.8 Å beneath the host's top). The furthest move is 2.05 Å. Bonds between its remaining atoms that are broken: 3 Si–Si. New ones: 2 Si–Si (2.33 to 2.48 Å)."}, {"member": "35 eV", "note": "In r²SCAN: The Ar is still trapped at the end, and once relaxed lies 2.5 Å beneath the host's top, 2.57 Å from the nearest Si. Nothing leaves within 571 fs. Once relaxed, atoms of the slab that have moved by over 1 Å: 3 Si (the deepest began 3.8 Å beneath the host's top). The furthest move is 1.36 Å. Bonds between its remaining atoms that are broken: 3 Si–Si. New ones: 2 Si–Si (2.34 to 2.47 Å).", "r²SCAN": 0.0}, {"member": "50 eV", "note": "In r²SCAN: The Ar is still trapped at the end, and once relaxed lies 2.5 Å beneath the host's top, 2.58 Å from the nearest Si. Nothing leaves within 560 fs. Once relaxed, atoms of the slab that have moved by over 1 Å: 3 Si (the deepest began 3.8 Å beneath the host's top). The furthest move is 1.35 Å. Bonds between its remaining atoms that are broken: 3 Si–Si. New ones: 2 Si–Si (2.34 to 2.47 Å).", "r²SCAN": 0.0}, {"member": "75 eV", "note": "In r²SCAN: The Ar hasn't left by the end, when it's 3.5 Å beneath the host's top, with 0.1 eV of kinetic energy. Knocked out through the back: Si. The impact reaches the slab's back, so the slab wasn't relaxed. Its own record lists a doubt.", "r²SCAN": 0.0}]}, {"quantity": "the projectile's greatest depth beneath the host's highest atom, in Å", "methods_and_checks": ["Each value is from one trajectory of a neutral atom into a slab at rest, by Born–Oppenheimer dynamics in VASP in the functional that is named. It hasn't been checked against measurements."], "members": [{"member": "15 eV", "r²SCAN": 1.84}, {"member": "25 eV", "r²SCAN": 3.98}, {"member": "35 eV", "r²SCAN": 4.48}, {"member": "50 eV", "r²SCAN": 4.61}, {"member": "75 eV", "note": "Its own record lists a doubt.", "r²SCAN": 4.73}]}, {"quantity": "the greatest kinetic energy of any of the slab's atoms, in eV", "methods_and_checks": ["Each value is from one trajectory of a neutral atom into a slab at rest, by Born–Oppenheimer dynamics in VASP in the functional that is named. It hasn't been checked against measurements."], "members": [{"member": "15 eV", "r²SCAN": 1.7}, {"member": "25 eV", "r²SCAN": 3.83}, {"member": "35 eV", "r²SCAN": 11.95}, {"member": "50 eV", "r²SCAN": 26.3}, {"member": "75 eV", "note": "Its own record lists a doubt.", "r²SCAN": 50.6}]}, {"quantity": "the potential energy at the step with the greatest force on the projectile, in eV", "methods_and_checks": ["Single points in VASP on structures from one r²SCAN trajectory for each member, counted from the slab at rest and the projectile far away. All the methods share those structures, and what an impact leaves is partly chance, so their agreement doesn't make a jump between members a trend. No such energy has been checked against a measurement."], "members": [{"member": "15 eV", "r²SCAN": 7.98, "r²SCAN+rVV10": 7.77, "PBEsol": 7.17, "RPBE": 8.52}, {"member": "25 eV", "r²SCAN": 10.13, "r²SCAN+rVV10": 9.93, "PBEsol": 9.19, "RPBE": 10.57}, {"member": "35 eV", "r²SCAN": 18.33, "r²SCAN+rVV10": 18.11, "PBEsol": 17.2, "RPBE": 18.99, "HSE06": 18.54}, {"member": "50 eV", "r²SCAN": 23.48, "r²SCAN+rVV10": 23.28, "PBEsol": 22.31, "RPBE": 24.09}, {"member": "75 eV", "note": "Its own record lists a doubt.", "r²SCAN": 32.95, "r²SCAN+rVV10": 32.75, "PBEsol": 31.64, "RPBE": 33.5}], "agreement": {"margin": 0.2, "all methods": {"on_each_member's_sign": {"agree": 5, "disagree": 0}, "on_each_pair's_order": {"agree": 10, "disagree": 0}}, "r²SCAN+rVV10 against r²SCAN": {"on_each_member's_sign": {"agree": 5, "disagree": 0}, "on_each_pair's_order": {"agree": 10, "disagree": 0}, "mean_difference": -0.206, "mean_absolute_difference_as_percent_of_the_mean_size": 1.1, "mean_absolute_difference_in_changes_between_members_as_percent_of_their_mean_size": 0.1}, "PBEsol against r²SCAN": {"on_each_member's_sign": {"agree": 5, "disagree": 0}, "on_each_pair's_order": {"agree": 10, "disagree": 0}, "mean_difference": -1.07, "mean_absolute_difference_as_percent_of_the_mean_size": 5.8, "mean_absolute_difference_in_changes_between_members_as_percent_of_their_mean_size": 1.9}, "RPBE against r²SCAN": {"on_each_member's_sign": {"agree": 5, "disagree": 0}, "on_each_pair's_order": {"agree": 10, "disagree": 0}, "mean_difference": 0.56, "mean_absolute_difference_as_percent_of_the_mean_size": 3.0, "mean_absolute_difference_in_changes_between_members_as_percent_of_their_mean_size": 0.8}}}, {"quantity": "the lasting energy of the relaxed slab and of all that left it, in eV", "methods_and_checks": ["Single points in VASP on structures from one r²SCAN trajectory for each member, counted from the slab at rest and the projectile far away. All the methods share those structures, and what an impact leaves is partly chance, so their agreement doesn't make a jump between members a trend. No such energy has been checked against a measurement. The periodic cells are small, which can change what leaves and the damage. Such cells were tested against much larger ones with Ar, on a learned potential. Where either cell lost an atom off its top, both lost as many in about 70%. The counts of broken bonds differed by 28% of their mean. Bonds are judged by distance."], "members": [{"member": "15 eV", "note": "No bond is left broken or new."}, {"member": "25 eV", "note": "One k-point couples the damage to its periodic images, so each method's value includes +0.34 eV, by which a shifted 2×2 mesh changes r²SCAN's on the same structures.", "r²SCAN": 5.4, "r²SCAN+rVV10": 5.24, "PBEsol": 4.96, "RPBE": 5.46}, {"member": "35 eV", "note": "One k-point couples the damage to its periodic images, so each method's value includes +0.33 eV, by which a shifted 2×2 mesh changes r²SCAN's on the same structures.", "r²SCAN": 6.3, "r²SCAN+rVV10": 6.14, "PBEsol": 5.41, "RPBE": 6.1}, {"member": "50 eV", "note": "One k-point couples the damage to its periodic images, so each method's value includes +0.32 eV, by which a shifted 2×2 mesh changes r²SCAN's on the same structures.", "r²SCAN": 6.28, "r²SCAN+rVV10": 6.12, "PBEsol": 5.37, "RPBE": 6.07}, {"member": "75 eV", "note": "The impact reaches the slab's back, so the slab wasn't relaxed. Its own record lists a doubt."}], "agreement": {"margin": 0.3, "all methods": {"on_each_member's_sign": {"agree": 3, "disagree": 0}, "on_each_pair's_order": {"agree": 2, "disagree": 0, "too_close_to_tell": 1}}, "r²SCAN+rVV10 against r²SCAN": {"on_each_member's_sign": {"agree": 3, "disagree": 0}, "on_each_pair's_order": {"agree": 2, "disagree": 0, "too_close_to_tell": 1}, "mean_difference": -0.16, "mean_absolute_difference_as_percent_of_the_mean_size": 2.7, "mean_absolute_difference_in_changes_between_members_as_percent_of_their_mean_size": 0.0}, "PBEsol against r²SCAN": {"on_each_member's_sign": {"agree": 3, "disagree": 0}, "on_each_pair's_order": {"agree": 2, "disagree": 0, "too_close_to_tell": 1}, "mean_difference": -0.747, "mean_absolute_difference_as_percent_of_the_mean_size": 12.5, "mean_absolute_difference_in_changes_between_members_as_percent_of_their_mean_size": 52.2}, "RPBE against r²SCAN": {"on_each_member's_sign": {"agree": 3, "disagree": 0}, "on_each_pair's_order": {"agree": 2, "disagree": 0, "too_close_to_tell": 1}, "mean_difference": -0.117, "mean_absolute_difference_as_percent_of_the_mean_size": 2.6, "mean_absolute_difference_in_changes_between_members_as_percent_of_their_mean_size": 30.0}}}]}